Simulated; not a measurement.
{"material": "I-42d CuGaS₂(101) on P-3m1 SnS₂(0001)", "family": "junctions of semiconductors and insulators", "design": {"substrate": "SnS2", "film": "CuGaS2", "fit": 1}, "method": "One abrupt interface between two stoichiometric slabs in vacuum, at 0 K, with the film strained to the substrate. Indices are on the axes of each space group's standard setting. Each crystal was relaxed beforehand in r²SCAN+rVV10 in VASP. The learned potential PET-MAD ranked its faces and endings, and with D3 chose the arrangement, and but for magnetic metals and some other magnets set the film's thinning and inner displacements and each slab's far face, which DFT holds as they are. r²SCAN+rVV10 in our DFT code (PAW, 480 eV, dipole correction) relaxed up to 6 Å on each side of the interface, and the same atoms of each slab alone, for up to three pairs of endings. The values are those of the pair with the highest work of separation less the cost of its two cuts, which is the potential's less what the bare slabs gain in DFT. Band edges are those of the unstrained bulk crystals in HSE06, plus any spin–orbit shift from r²SCAN in VASP, lined up by the atoms' potentials in each slab's middle, and followed to the interface along any field there.", "check_against_measurements": {"summary": "The valence offsets were compared with published measurements on 103 pairs, whatever face was measured, and the conduction offsets on 40, many of them derived from measured gaps. They were 0.91 and 0.93 eV off (root mean square). Half of the valence offsets were within 0.38 eV, but 19 missed by over 1 eV, and the worst by 3.9 eV. Sorted afterwards, those with a face that is said to be made neutral by a partly filled plane, or with a warning of a field, did no better than predicting no change, and those with a gap of over 6 eV were about 1.2 eV off. The work and the dipole are unchecked. About a fifth of the library was added after this comparison: most of its magnets, ordered alloys and semimetals, every crystal of over 24 atoms, and those with Pr, Nd or a noble gas.", "properties": {"valence offset": {"bar": "missed, with a mean error in a change of 0.92 eV, against a bar of 0.35 and 1.76 for predicting no change", "least_change_taken_as_resolved": "0.95 eV"}, "conduction offset": {"bar": "missed, with a mean error in a change of 0.70 eV, against a bar of 0.35 and 1.42 for predicting no change", "least_change_taken_as_resolved": "0.95 eV"}}}, "known_limit": "Our DFT code often warns that a k-mesh, which is shifted off Γ, lacks the crystal's symmetry. For 107 bulk crystals with that warning, the HSE06 gaps were within 0.1 eV of VASP's. Its effect on the slabs is untested.", "warnings": ["Nothing tests how far the two crystals would react in time, or whether this interface could be grown. Other faces, endings or oxygen contents can give very different values."], "caution": "Some of these results are doubtful; see the notes after them.", "substrate": {"formula": "SnS2", "space_group": "P-3m1", "lattice_lengths_A": [3.664, 3.664, 5.928], "face": "(0001)", "cells_in_the_ending": 1, "outer_planes_before_relaxing": "S, Sn at 1.5 Å, S at 2.9 Å", "on_the_relaxed_bare_face": "each element's outermost atom lies at a depth of 0.0 Å for S and 1.5 Å for Sn", "hse06_gap_eV": 2.28, "r2scan_rvv10_gap_without_spin_orbit_coupling_eV": 1.69, "spin_orbit_coupling_included": true, "bare_ionisation_energy_eV": 7.31, "bare_electron_affinity_eV": 5.03}, "film": {"formula": "CuGaS2", "space_group": "I-42d", "lattice_lengths_A": [5.306, 5.306, 10.462], "face": "(101)", "cells_in_the_ending": 1, "outer_planes_before_relaxing": "Cu, S at 0.6 Å, Cu at 1.2 Å, S at 1.8 Å", "on_the_relaxed_bare_face": "each element's outermost atom lies at a depth of 0.0 Å for S, 0.5 Å for Cu and 2.0 Å for Ga", "note": "The lattice lengths are the unstrained crystal's, and the bare levels the strained film's.", "hse06_gap_eV": 2.18, "r2scan_rvv10_gap_without_spin_orbit_coupling_eV": 1.28, "spin_orbit_coupling_included": true, "bare_ionisation_energy_eV": 5.91, "bare_electron_affinity_eV": 3.73}, "fit": "3 cells of CuGaS₂(101) on 8 of SnS₂(0001), with [11-1] along [1-100], in 93.0 Å² and 216 atoms; the film is strained by +1.1% and −1.5% in the plane and +0.2% along its normal", "values": {"valence_offset_eV": 1.41, "conduction_offset_eV": 1.31, "work_of_separation_J_per_m2": 0.29, "shortest_distance_across_A": 2.22, "interface_dipole_eV": 0.01, "alignment": "staggered (type II), with the lower conduction edge in SnS₂ and the higher valence edge in CuGaS₂"}, "standard_errors": {"valence_offset_eV": 0.2, "conduction_offset_eV": 0.2, "interface_dipole_eV": 0.2}, "definitions": {"valence_offset_eV": "The film's valence edge less the substrate's.", "conduction_offset_eV": "The film's conduction edge less the substrate's.", "work_of_separation_J_per_m2": "The energy to part the interface into two relaxed slabs, with the film still strained.", "shortest_distance_across_A": "The shortest distance between an atom of the substrate and one of the film.", "interface_dipole_eV": "How far joining raises the film's levels against the substrate's, from where a common vacuum level puts them.", "standard_errors": "Rough allowances for tied endings, a field in a slab, charge in r²SCAN's bands or a semimetal's gap on the k-mesh. They aren't statistical, and leave out the method's own error."}, "search": ["the learned potential PET-MAD, with D3's dispersion, relaxed 32 placings of 2 pairs of endings, and has a work of separation of 0.39 J/m² for this one", "SnS₂ ends, before relaxing and in one cell of its face, in S, Sn at 1.5 Å, S at 2.9 Å", "CuGaS₂ ends, before relaxing and in one cell of its face, in Cu, S at 0.6 Å, Cu at 1.2 Å, S at 1.8 Å"], "other_endings": ["in the same DFT with CuGaS₂ ending in S, Ga at 0.6 Å, S at 1.2 Å, Ga at 1.8 Å, which ranks 0.11 J/m² behind: valence offset +1.17 eV, conduction offset +1.07 eV, dipole −0.06 eV and work of separation 0.19 J/m², with a bare ionisation energy of 6.08 eV for CuGaS₂ and S–S nearest across (its joined cell's furthest atom, of Ga, moved 0.64 Å)"], "bonding": "shortest distance across 2.22 Å (Cu–S, the film's atom first); contacts within 1.17 times their covalent radii and 0.7 Å of both atoms' shortest: Cu–S 3.2 per nm² at 2.22–2.24 Å", "structure": {"cell_A": [[0.0, 6.346, 0.0], [-14.656, 0.0, 0.0], [0.0, 0.0, 60.48]], "symbols": "S Sn S S Sn S S Sn S S Sn S S Sn S S Sn S S Sn S S Sn S S Sn S S Sn S S Sn S S Sn S S Sn S S Sn S S Sn S S Sn S S Sn S S Sn S S Sn S S Sn S S Sn S S Sn S S Sn S S Sn S S Sn S S Sn S S Sn S S Sn S S Sn S S Sn S S Sn S S Sn S S Ga S Ga S Cu S Cu S Ga S Ga S Cu S Cu S Ga S Ga S Cu S Cu S Ga S Ga S Cu S Cu S Ga S Ga S Cu S Cu S Ga S Ga S Cu S Cu S Ga S Ga S Cu S Cu S Ga S Ga S Cu S Cu S Ga S Ga S Cu S Cu S Ga S Ga S Cu S Cu S Ga S Ga S Cu S Cu S Ga S Ga S Cu S Cu S Ga S Ga S Cu S Cu S Ga S Ga S Cu S Cu S Ga S Ga S Cu S Cu", "substrate_atoms": 96, "positions_from_the_learned_potential_A": [[-9.16, 1.06, 7.33], [-10.99, 0.0, 8.8], [-10.99, 2.12, 10.26], [-9.16, 1.06, 13.26], [-10.99, -0.0, 14.72], [-10.99, 2.12, 16.19], [-9.16, 1.06, 19.19], [-10.99, -0.0, 20.65], [-10.99, 2.12, 22.12], [-9.25, 1.06, 25.08], [-10.98, 6.3, 26.62], [-10.98, 2.18, 28.11], [-10.99, 4.23, 7.33], [-12.82, 3.18, 8.8], [-12.82, 5.29, 10.26], [-10.99, 4.23, 13.26], [-12.82, 3.17, 14.72], [-12.82, 5.29, 16.19], [-10.99, 4.23, 19.19], [-12.82, 3.17, 20.65], [-12.82, 5.29, 22.12], [-11.0, 4.23, 25.11], [-12.83, 3.2, 26.57], [-12.85, 5.25, 28.03], [-5.49, 1.06, 7.33], [-7.33, 0.0, 8.8], [-7.33, 2.12, 10.26], [-5.5, 1.06, 13.26], [-7.33, -0.0, 14.72], [-7.33, 2.12, 16.19], [-5.5, 1.06, 19.19], [-7.33, -0.0, 20.65], [-7.33, 2.12, 22.12], [-5.46, 1.02, 25.01], [-7.36, 0.01, 26.43], [-7.29, 2.08, 27.89], [-7.33, 4.23, 7.33], [-9.16, 3.18, 8.8], [-9.16, 5.29, 10.26], [-7.33, 4.23, 13.26], [-9.16, 3.17, 14.72], [-9.16, 5.29, 16.19], [-7.33, 4.23, 19.19], [-9.16, 3.17, 20.65], [-9.16, 5.29, 22.12], [-7.34, 4.23, 25.03], [-9.15, 3.19, 26.52], [-9.13, 5.29, 28.04], [-1.83, 1.06, 7.33], [-3.66, 0.0, 8.8], [-3.66, 2.12, 10.26], [-1.83, 1.06, 13.26], [-3.66, -0.0, 14.72], [-3.66, 2.12, 16.19], [-1.83, 1.06, 19.19], [-3.66, -0.0, 20.65], [-3.66, 2.12, 22.12], [-1.84, 1.09, 25.08], [-3.65, 0.03, 26.54], [-3.72, 2.12, 28.03], [-3.66, 4.23, 7.33], [-5.49, 3.18, 8.8], [-5.5, 5.29, 10.26], [-3.66, 4.23, 13.26], [-5.5, 3.17, 14.72], [-5.5, 5.29, 16.19], [-3.66, 4.23, 19.19], [-5.5, 3.17, 20.65], [-5.5, 5.29, 22.12], [-3.66, 4.26, 25.09], [-5.5, 3.13, 26.45], [-5.58, 5.3, 27.98], [-12.82, 1.06, 7.33], [-14.65, 0.0, 8.8], [-0.0, 2.12, 10.26], [-12.82, 1.06, 13.26], [0.0, 0.0, 14.72], [0.0, 2.12, 16.19], [-12.82, 1.06, 19.19], [0.0, 0.0, 20.65], [0.0, 2.12, 22.12], [-12.81, 1.07, 25.18], [-0.03, 6.32, 26.5], [-0.11, 2.12, 28.08], [-14.65, 4.23, 7.33], [-1.83, 3.18, 8.8], [-1.83, 5.29, 10.26], [0.0, 4.23, 13.26], [-1.83, 3.17, 14.72], [-1.83, 5.29, 16.19], [0.0, 4.23, 19.19], [-1.83, 3.17, 20.65], [-1.83, 5.29, 22.12], [-0.01, 4.19, 25.09], [-1.87, 3.19, 26.56], [-1.79, 5.34, 28.0], [-4.84, 1.25, 53.15], [-1.48, 4.43, 52.01], [-1.41, 0.29, 52.17], [-3.36, 1.2, 51.47], [-2.98, 3.37, 50.74], [-4.98, 4.43, 50.3], [-4.36, 0.22, 49.63], [-6.29, 1.28, 49.07], [-0.98, 5.55, 48.44], [-2.92, 0.26, 47.86], [-7.33, 0.28, 47.25], [-4.41, 3.44, 46.67], [-3.91, 5.58, 46.07], [-5.86, 0.27, 45.5], [-0.5, 4.53, 44.88], [-2.45, 5.57, 44.31], [-6.86, 5.6, 43.7], [-3.92, 2.42, 43.12], [-3.44, 4.56, 42.51], [-5.4, 5.6, 41.93], [-4.91, 1.4, 41.33], [-1.98, 4.55, 40.76], [-1.5, 0.34, 40.14], [-3.45, 1.39, 39.57], [-2.97, 3.54, 38.97], [-4.92, 4.59, 38.38], [-4.44, 0.38, 37.77], [-6.4, 1.42, 37.19], [-1.02, 5.68, 36.59], [-2.98, 0.37, 36.02], [-7.37, 0.38, 35.41], [-4.45, 3.57, 34.8], [-3.96, 5.73, 34.23], [-5.92, 0.39, 33.62], [-0.62, 4.65, 33.06], [-2.58, 5.68, 32.36], [-6.93, 5.74, 31.82], [-13.58, 4.96, 31.7], [-3.39, 4.63, 30.61], [-5.43, 5.35, 30.21], [-9.73, 5.48, 53.15], [-6.36, 2.32, 52.01], [-6.29, 4.52, 52.17], [-8.25, 5.43, 51.47], [-7.86, 1.26, 50.74], [-9.86, 2.31, 50.3], [-9.25, 4.45, 49.63], [-11.18, 5.51, 49.07], [-5.86, 3.44, 48.44], [-7.81, 4.49, 47.86], [-12.22, 4.51, 47.25], [-9.29, 1.33, 46.67], [-8.8, 3.46, 46.07], [-10.75, 4.5, 45.5], [-5.39, 2.41, 44.88], [-7.34, 3.46, 44.31], [-11.74, 3.49, 43.7], [-8.81, 0.31, 43.12], [-8.33, 2.45, 42.51], [-10.29, 3.49, 41.93], [-9.79, 5.63, 41.33], [-6.86, 2.43, 40.76], [-6.39, 4.58, 40.14], [-8.34, 5.62, 39.57], [-7.86, 1.42, 38.97], [-9.81, 2.47, 38.38], [-9.33, 4.61, 37.77], [-11.29, 5.65, 37.19], [-5.91, 3.56, 36.59], [-7.86, 4.6, 36.02], [-12.28, 4.62, 35.41], [-9.32, 1.42, 34.83], [-8.88, 3.59, 34.29], [-10.81, 4.6, 33.62], [-5.52, 2.55, 33.08], [-7.51, 3.6, 32.44], [-11.81, 3.59, 31.83], [-3.83, 2.8, 31.71], [-8.3, 2.64, 30.64], [-10.44, 2.88, 30.17], [-14.61, 3.37, 53.15], [-11.25, 0.2, 52.01], [-11.18, 2.4, 52.17], [-13.13, 3.31, 51.47], [-12.75, 5.49, 50.74], [-0.09, 0.2, 50.3], [-14.13, 2.33, 49.63], [-1.41, 3.4, 49.07], [-10.75, 1.32, 48.44], [-12.69, 2.37, 47.86], [-2.44, 2.4, 47.25], [-14.18, 5.56, 46.67], [-13.68, 1.35, 46.07], [-0.98, 2.38, 45.5], [-10.27, 0.3, 44.88], [-12.22, 1.34, 44.31], [-1.97, 1.37, 43.7], [-13.69, 4.54, 43.12], [-13.21, 0.33, 42.51], [-0.52, 1.37, 41.93], [-0.02, 3.51, 41.33], [-11.75, 0.32, 40.76], [-11.27, 2.46, 40.14], [-13.22, 3.51, 39.57], [-12.74, 5.65, 38.97], [-0.04, 0.36, 38.38], [-14.21, 2.5, 37.77], [-1.52, 3.54, 37.19], [-10.79, 1.45, 36.59], [-12.75, 2.48, 36.02], [-2.51, 2.51, 35.4], [-14.23, 5.65, 34.81], [-13.77, 1.47, 34.28], [-1.05, 2.49, 33.61], [-10.37, 0.41, 33.1], [-12.36, 1.45, 32.47], [-2.0, 1.5, 31.77], [-8.71, 0.76, 31.68], [-13.07, 0.47, 30.65], [-0.35, 1.46, 30.23]], "relaxed_positions_A": [[-9.16, 1.06, 7.33], [-10.99, 0.0, 8.8], [-10.99, 2.12, 10.26], [-9.16, 1.06, 13.26], [-10.99, 0.0, 14.72], [-10.99, 2.12, 16.19], [-9.16, 1.06, 19.19], [-10.99, 0.0, 20.65], [-10.99, 2.12, 22.12], [-9.25, 1.06, 25.09], [-10.99, 6.31, 26.64], [-10.97, 2.19, 28.13], [-10.99, 4.23, 7.33], [-12.82, 3.18, 8.8], [-12.82, 5.29, 10.26], [-10.99, 4.23, 13.26], [-12.82, 3.17, 14.72], [-12.82, 5.29, 16.19], [-10.99, 4.23, 19.19], [-12.82, 3.17, 20.65], [-12.82, 5.29, 22.12], [-10.99, 4.24, 25.12], [-12.83, 3.2, 26.59], [-12.85, 5.25, 28.05], [-5.49, 1.06, 7.33], [-7.33, 0.0, 8.8], [-7.33, 2.12, 10.26], [-5.5, 1.06, 13.26], [-7.33, 0.0, 14.72], [-7.33, 2.12, 16.19], [-5.5, 1.06, 19.19], [-7.33, 0.0, 20.65], [-7.33, 2.12, 22.12], [-5.45, 1.03, 25.02], [-7.36, 0.01, 26.43], [-7.29, 2.08, 27.9], [-7.33, 4.23, 7.33], [-9.16, 3.18, 8.8], [-9.16, 5.29, 10.26], [-7.33, 4.23, 13.26], [-9.16, 3.17, 14.72], [-9.16, 5.29, 16.19], [-7.33, 4.23, 19.19], [-9.16, 3.17, 20.65], [-9.16, 5.29, 22.12], [-7.35, 4.22, 25.03], [-9.15, 3.19, 26.55], [-9.12, 5.3, 28.05], [-1.83, 1.06, 7.33], [-3.66, 0.0, 8.8], [-3.66, 2.12, 10.26], [-1.83, 1.06, 13.26], [-3.66, 0.0, 14.72], [-3.66, 2.12, 16.19], [-1.83, 1.06, 19.19], [-3.66, 0.0, 20.65], [-3.66, 2.12, 22.12], [-1.84, 1.08, 25.09], [-3.65, 0.03, 26.57], [-3.72, 2.13, 28.04], [-3.66, 4.23, 7.33], [-5.49, 3.18, 8.8], [-5.5, 5.29, 10.26], [-3.66, 4.23, 13.26], [-5.5, 3.17, 14.72], [-5.5, 5.29, 16.19], [-3.66, 4.23, 19.19], [-5.5, 3.17, 20.65], [-5.5, 5.29, 22.12], [-3.66, 4.26, 25.1], [-5.5, 3.14, 26.47], [-5.58, 5.3, 27.99], [-12.82, 1.06, 7.33], [-14.65, 0.0, 8.8], [-0.0, 2.12, 10.26], [-12.82, 1.06, 13.26], [0.0, 0.0, 14.72], [0.0, 2.12, 16.19], [-12.82, 1.06, 19.19], [0.0, 0.0, 20.65], [0.0, 2.12, 22.12], [-12.81, 1.07, 25.18], [-0.03, 6.33, 26.54], [-0.11, 2.13, 28.11], [-14.65, 4.23, 7.33], [-1.83, 3.18, 8.8], [-1.83, 5.29, 10.26], [0.0, 4.23, 13.26], [-1.83, 3.17, 14.72], [-1.83, 5.29, 16.19], [0.0, 4.23, 19.19], [-1.83, 3.17, 20.65], [-1.83, 5.29, 22.12], [-0.0, 4.2, 25.1], [-1.87, 3.19, 26.58], [-1.8, 5.35, 28.03], [-4.84, 1.26, 53.15], [-1.48, 4.44, 52.02], [-1.41, 0.29, 52.17], [-3.36, 1.2, 51.48], [-2.97, 3.38, 50.74], [-4.98, 4.43, 50.31], [-4.36, 0.22, 49.64], [-6.29, 1.29, 49.07], [-0.98, 5.56, 48.44], [-2.92, 0.26, 47.87], [-7.33, 0.29, 47.26], [-4.4, 3.45, 46.68], [-3.91, 5.59, 46.08], [-5.86, 0.27, 45.51], [-0.5, 4.53, 44.89], [-2.45, 5.58, 44.32], [-6.86, 5.61, 43.71], [-3.92, 2.43, 43.13], [-3.44, 4.57, 42.52], [-5.4, 5.61, 41.94], [-4.91, 1.4, 41.34], [-1.98, 4.55, 40.77], [-1.5, 0.35, 40.15], [-3.45, 1.4, 39.58], [-2.97, 3.54, 38.97], [-4.92, 4.59, 38.39], [-4.44, 0.39, 37.78], [-6.4, 1.43, 37.2], [-1.02, 5.68, 36.6], [-2.98, 0.37, 36.03], [-7.38, 0.39, 35.41], [-4.45, 3.58, 34.82], [-3.96, 5.73, 34.23], [-5.91, 0.39, 33.64], [-0.62, 4.65, 33.06], [-2.59, 5.67, 32.38], [-6.92, 5.74, 31.82], [-13.58, 4.94, 31.7], [-3.38, 4.62, 30.6], [-5.42, 5.33, 30.21], [-9.73, 5.49, 53.15], [-6.36, 2.32, 52.02], [-6.29, 4.52, 52.17], [-8.24, 5.44, 51.48], [-7.86, 1.26, 50.74], [-9.86, 2.32, 50.31], [-9.25, 4.45, 49.64], [-11.18, 5.52, 49.07], [-5.86, 3.44, 48.44], [-7.81, 4.5, 47.87], [-12.21, 4.52, 47.26], [-9.29, 1.33, 46.68], [-8.79, 3.47, 46.08], [-10.75, 4.51, 45.51], [-5.39, 2.42, 44.89], [-7.34, 3.46, 44.32], [-11.74, 3.49, 43.71], [-8.81, 0.31, 43.13], [-8.33, 2.45, 42.52], [-10.29, 3.49, 41.94], [-9.79, 5.63, 41.34], [-6.86, 2.44, 40.77], [-6.39, 4.58, 40.15], [-8.34, 5.63, 39.58], [-7.85, 1.43, 38.97], [-9.81, 2.48, 38.39], [-9.33, 4.62, 37.78], [-11.29, 5.66, 37.2], [-5.91, 3.57, 36.6], [-7.86, 4.6, 36.03], [-12.28, 4.62, 35.41], [-9.33, 1.43, 34.84], [-8.88, 3.59, 34.29], [-10.8, 4.61, 33.64], [-5.53, 2.56, 33.07], [-7.52, 3.59, 32.45], [-11.8, 3.59, 31.83], [-3.83, 2.78, 31.72], [-8.3, 2.63, 30.64], [-10.44, 2.87, 30.19], [-14.61, 3.37, 53.15], [-11.25, 0.21, 52.02], [-11.18, 2.41, 52.17], [-13.13, 3.32, 51.48], [-12.74, 5.49, 50.74], [-0.09, 0.2, 50.31], [-14.13, 2.34, 49.64], [-1.41, 3.4, 49.07], [-10.75, 1.33, 48.44], [-12.69, 2.38, 47.87], [-2.44, 2.41, 47.26], [-14.18, 5.56, 46.68], [-13.68, 1.35, 46.08], [-0.98, 2.39, 45.51], [-10.27, 0.3, 44.89], [-12.22, 1.35, 44.32], [-1.97, 1.38, 43.71], [-13.69, 4.54, 43.13], [-13.21, 0.34, 42.52], [-0.52, 1.38, 41.94], [-0.02, 3.52, 41.34], [-11.75, 0.32, 40.77], [-11.27, 2.47, 40.15], [-13.22, 3.51, 39.58], [-12.74, 5.66, 38.97], [-0.04, 0.36, 38.39], [-14.21, 2.5, 37.78], [-1.52, 3.54, 37.2], [-10.79, 1.45, 36.6], [-12.75, 2.49, 36.03], [-2.51, 2.52, 35.4], [-14.23, 5.65, 34.82], [-13.77, 1.47, 34.28], [-1.05, 2.49, 33.63], [-10.38, 0.42, 33.09], [-12.37, 1.45, 32.49], [-1.99, 1.49, 31.77], [-8.72, 0.74, 31.68], [-13.07, 0.47, 30.65], [-0.34, 1.46, 30.23]], "largest_force_eV_per_A": 0.021}, "notes_on_the_results": {"warnings": ["In r²SCAN's narrower gaps the two crystals' bands overlap, so charge that passes between them may make the offsets too small."]}, "run_times": ["structure search with the learned potential PET-MAD and D3 (216 atoms): 431 s on 16 vCPUs (AMD EPYC).", "r²SCAN+rVV10 potentials and edges of a bulk crystal in our DFT code, 2 runs (3 to 8 atoms): 4 to 7 s each on 16 vCPUs (AMD EPYC).", "HSE06 band edges of a bulk crystal in our DFT code, 2 runs (3 to 8 atoms): 7 to 11 s each on 16 vCPUs (AMD EPYC, Intel Xeon).", "r²SCAN+rVV10 relaxation of a slab in our DFT code, 5 runs (96 to 216 atoms): 41 to 1,425 s each on 16 vCPUs (AMD EPYC, Intel Xeon).", "r²SCAN+rVV10 single point of a slab in our DFT code, 5 runs (96 to 216 atoms): 54 to 803 s each on 16 vCPUs (AMD EPYC)."]}